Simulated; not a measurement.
{"property": "local vibrational modes of a defect", "host": "silicon", "formula": "Si", "defect": "Au on a site of Si paired with an interstitial H", "symbol": "Au_Si–H_i", "charge": "-1", "space_group_of_the_host": "Fd-3m", "series": ["Local modes of an interstitial H paired with another defect, in silicon", "Local modes of Au_Si–H_i in silicon, by charge", "Local modes of Au_Si–H_i(-1) across hosts"], "method": "Every value is calculated by DFT, and not measured, in the plane-wave PAW program VASP 6.6.1, and is in the meta-GGA r²SCAN unless it's under another method's name. The cell has 216 sites, on the lattice of r²SCAN in our DFT code, with one mean-value k-point, a cutoff of 500 eV and the PAW files Au_sv_GW, H_GW and Si. Its charge has a uniform background, and its forces no correction for that. Each run began with a rough one in PBEsol, from neutral atoms, whose mismatch in charge can set off a BRMIX warning there. The form and spin that it starts from were the lowest at this charge in HSE06, in a search of many sites, shapes and spins in our DFT code, on an earlier build, in which this charge is stable for some Fermi levels. That leaves out states whose carrier spreads into the host's bands. Such a search misses a lower form in about 4% of cases. r²SCAN relaxed that start, and moved the light atom (H#1) by ±0.02 Å along three axes. The other force constants began as the perfect supercell's in r²SCAN, with guessed springs for new bonds. Those that a local mode needs were then calculated, by further moves along it, until at least 95% of it lay along calculated moves. That analysis is by our own code. To compare methods, r²SCAN, the screened hybrid HSE06 and the GGAs PBEsol and RPBE were each set to relax the defect in a cell of 64 sites with one k-point, and to move it there along the highest of those modes, up to three (only the highest of a degenerate set), allowing for a small change in their shape. All keep that one lattice. Each method's own would change its values. A stretch's anharmonic levels solve Schrödinger's equation on r²SCAN's curve along that mode alone. That leaves out its coupling to bends, rotation and the neighbours' own motion, which matters most for H between two atoms or in a strong hydrogen bond. There is no dispersion term, spin–orbit coupling, temperature or zero-point expansion of the lattice.", "lab_check": "For modes of H, r²SCAN passed a check against 43 measured lines, mostly stretches, in Si, Ge, III–V and II–VI compounds and oxides. Taking the anharmonic fundamental where one is given, it was 3.3% off on average and 12% at worst, and its changes between defects in one host were 15% off, with the right sign in all 61 that were over 3%. Ten of those stretches have only a harmonic value, which was 5% too high on average. With the same anharmonic shifts, HSE06 was about 4% off (mostly too high), PBEsol 6% (mostly too low) and RPBE 3%. Over both H and heavier atoms, 45 isotope shifts were 4.6% off. Most of the measured lines were read in abstracts, reviews and tables, and no mode in a gap of the host's bands was among them.", "known_error": "In four defects in silicon, a 2×2×2 k-mesh changed the local modes in this cell by at most 1.3%. But it changed the two of H beside Pt by 6% and 25%, and H beside Ag didn't converge on it, so a defect with a deep level and a soft bond can be much further off. Harder PAW files at 950 eV changed 115 defects' modes by 0.5% on average and 7% at most. Moving every atom changed three defects' by at most 0.2%. A mode near a band's edge can count as local in one cell and not in another, and one can be missed if it's weakly localised, above all in a gap, or if it lies mostly on a displaced neighbour. Under 1,000 cm⁻¹ HSE06's values, which come from its forces, are now and then rough. ", "definitions": "A local mode here lies outside the perfect crystal's phonon bands (over 1% above their top, or in a gap and 2.5% clear of them), and has at least 30% of its kinetic energy on the light atoms and their neighbours. The defect's other atoms may have modes of their own, which are given apart, and only where they were calculated and lie over 2% above the bands. The point group is that of the atoms within about 3 Å of the defect, to 0.05 Å. Modes that it makes degenerate are given as one, at their mean, since the cell's shape and its k-points can split them, and can lower the point group too. Wavenumbers are harmonic unless they're called anharmonic, and are for each element's commonest isotope. Whether a mode shows in infrared absorption or Raman scattering isn't calculated. A light atom's force constants and own wavenumbers are with every other atom held, along its three principal axes, and aren't lines of a spectrum. Its quartiles are those of the wavenumbers among which its kinetic energy along that axis is shared once all atoms move. Inside the host's bands these are rough, since they rest mostly on the perfect crystal's force constants, and are no sharp lines. A small v is a vacancy.", "structure_in_r²SCAN": {"shape": "One Au lies on a 4-fold site of Si, with 1 H at 1.62 Å and 4 Si at 2.39 to 2.44 Å. One H lies between the sites, with 1 Au at 1.62 Å and 6 Si at 2.41 to 2.75 Å. Those two atoms are 1.62 Å apart.", "point_group": "C1, but within 0.15 Å of Cs", "atoms_Å": {"H#1": "0.000 0.000 0.000", "Au#2": "0.991 0.962 0.848"}, "largest_force_left_eV/Å": 0.009}, "electrons_in_r²SCAN": {"net_spin_μB": 1, "moments_in_the_atoms'_spheres_μB": {"Au#2": 0.1}, "least_gap_within_one_spin_at_the_k_point_eV": 0.43, "energies_of_other_net_spins_above_it_unrelaxed_with_64_sites_and_one_k_point_eV": {"3 μB": 1.1}}, "top_of_the_host's_phonon_bands_in_r²SCAN": "519 cm⁻¹, from the force constants of a perfect cell of 216 sites.", "local_modes": [{"r²SCAN_wavenumber_cm⁻¹": 1923, "degeneracy": 1, "lies": "270% above the host's phonon bands", "motion": "It mainly stretches Au#2–H#1.", "shares_of_its_kinetic_energy": {"H#1": 1.0}, "moves_for_a_longest_of_1": {"H#1": "-0.61 -0.59 -0.53"}, "changes_of_bonds_with_those_moves": {"H#1–Au#2": 1.0}, "direction_of_H#1's_move": "3° from a ⟨111⟩ direction", "isotopes_in_r²SCAN": [{"change": "D in place of H at H#1", "wavenumber_cm⁻¹": 1363, "shift_cm⁻¹": -559.7, "ratio_of_H's_to_D's": 1.411}], "anharmonic_in_r²SCAN": {"fundamental_cm⁻¹": 1823, "change_from_the_harmonic_%": -5.2, "first_overtone_cm⁻¹": 3540, "fundamental_with_D_cm⁻¹": 1313, "ratio_of_H's_to_D's": 1.388, "change_in_Au#2–H#1_in_Å_and_energy_in_eV": ["-0.337 1.442", "-0.168 0.261", "0.000 0.000", "0.168 0.146", "0.337 0.443", "0.505 0.763", "0.673 1.048"]}, "by_method_with_64_sites_and_one_k_point_cm⁻¹": {"r²SCAN": 1929, "HSE06": 1938, "PBEsol": 1787, "RPBE": 1790}, "methods'_range_as_%_of_their_mean": 8.1}], "light_atoms_in_r²SCAN": [{"atom": "H#1", "neighbours_Å": {"Au#2": 1.621}, "principal_axes": [{"axis": "-0.61 -0.59 -0.53", "force_constant_eV/Å²": 13.6, "own_wavenumber_cm⁻¹": 1919, "quartiles_cm⁻¹": [1920, 1920, 1920]}, {"axis": "-0.49 -0.25 0.84", "force_constant_eV/Å²": 0.8, "own_wavenumber_cm⁻¹": 464, "quartiles_cm⁻¹": [460, 470, 490]}, {"axis": "-0.63 0.77 -0.14", "force_constant_eV/Å²": 0.78, "own_wavenumber_cm⁻¹": 458, "quartiles_cm⁻¹": [430, 450, 500]}], "harmonic_zero_point_energy_saved_by_D_meV": 51}], "bonds_by_method_with_64_sites_and_one_k_point_Å": {"H#1–Au#2": {"r²SCAN": 1.621, "HSE06": 1.62, "PBEsol": 1.647, "RPBE": 1.645}}, "host_crystal": {"primitive_cell_Å": ["0.0000 2.7221 -2.7221", "-2.7221 -2.7221 0.0000", "0.0000 2.7221 2.7221"], "supercell_matrices": {"216 sites": [[-3, -6, -3], [-3, 0, 3], [-3, 0, -3]], "64 sites": [[-2, -4, -2], [-2, 0, 2], [-2, 0, -2]]}}, "run_times": ["r²SCAN relaxation, force constants and local modes, in VASP, in the main cell (217 atoms): 5,538 s on 32 vCPUs (AMD EPYC).", "r²SCAN relaxation and displacements, in VASP, in the small cell (65 atoms): 323 s on 16 vCPUs (AMD EPYC).", "HSE06 relaxation and displacements, in VASP, in the small cell (65 atoms): 549 s on 32 vCPUs (AMD EPYC).", "PBEsol relaxation and displacements, in VASP, in the small cell (65 atoms): 199 s on 16 vCPUs (AMD EPYC).", "RPBE relaxation and displacements, in VASP, in the small cell (65 atoms): 186 s on 16 vCPUs (AMD EPYC).", "r²SCAN single point at another spin, in VASP, in the small cell (65 atoms): 64 s on 16 vCPUs (AMD EPYC)."]}